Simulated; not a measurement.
{"formula": "Hf2GaTe", "space_group": "Cmcm", "property": "plasma frequency and Fermi velocity", "method": {"name": "r²SCAN+rVV10", "program": "The DFT code and BoltzTraP2 26.3.1", "known_error": "In our tests on 28 metals, its plasma frequencies missed the measured ones by 13% in the median and were mostly too high, most of all in the magnets Fe and FeSn, at 1.7 and 2.6 times the measured."}, "notes": ["BoltzTraP2 interpolated the bands from 265 irreducible k-points. The sums over the Fermi surface are at 300 K, without spin–orbit coupling. The plasma frequency is Drude's, unscreened. All electrons are taken to have one mean free path λ, which isn't calculated. Correlations that make electrons heavier are left out."], "structure": {"cell": {"a": 3.729, "b": 24.535, "c": 3.767}, "sites": [["Hf", "4c", 0, 0.065, 0.25], ["Hf", "4c", 0, 0.359, 0.25], ["Ga", "4c", 0, 0.4686, 0.25], ["Te", "4c", 0, 0.1903, 0.25]], "relaxed_in": "r²SCAN+rVV10", "starting_structure": "a guess, made by putting other elements into another crystal's structure, and relaxing or resizing it with learned potentials"}, "values": {"plasma_frequency_eV": 3.32, "rms_fermi_velocity_1e5_m_per_s": 5.55, "resistivity_times_mean_free_path_1e-16_ohm_m2": 25.4, "lowest_plasma_frequency_eV": 2.56, "highest_plasma_frequency_eV": 4.0, "resistivity_times_mean_free_path_along_best_axis_1e-16_ohm_m2": 17.3, "resistivity_times_mean_free_path_along_worst_axis_1e-16_ohm_m2": 46.9}, "ground_state": {"method": "r²SCAN+rVV10", "program": "dft", "energy_above_hull_meV_per_atom": 0, "magnetic_order": "none"}, "notes_on_the_results": {"notes": ["The plasma frequency is 4.00 eV along c, 3.25 along a and 2.56 along b, with a root mean square of 3.32. On their own k-mesh, these sums have 0.30 states per eV and atom at the Fermi level.", "The resistivity times λ is 17.3 × 10⁻¹⁶ Ω m² along c, 25.8 along a and 46.9 along b, with a harmonic mean of 25.4."]}, "run_times": {"this_property": ["r²SCAN+rVV10 single point with band energies, 3 runs (8 atoms, 432 k-points): from 13 s (bands at 108 k-points) to 25 s (bands at 320 k-points) on 16 vCPUs (AMD EPYC), summing to 57 s.", "BoltzTraP2, band interpolation and Boltzmann transport, 2 runs (8 atoms, 5 bands): 2 s (108 irreducible k-points) and 3 s (265 irreducible k-points) on 4 vCPUs (AMD EPYC).", "Together these used 16 vCPU-minutes."]}}